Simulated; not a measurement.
{"formula": "Ti3AgN", "space_group": "Cmcm", "property": "plasma frequency and Fermi velocity", "method": {"name": "r²SCAN", "program": "The DFT code and BoltzTraP2 26.3.1", "known_error": "In our tests on 28 metals, its plasma frequencies missed the measured ones by 13% in the median and were mostly too high, most of all in the magnets Fe and FeSn, at 1.7 and 2.6 times the measured."}, "notes": ["BoltzTraP2 interpolated the bands from 264 irreducible k-points. The sums over the Fermi surface are at 300 K, without spin–orbit coupling. The plasma frequency is Drude's, unscreened. All electrons are taken to have one mean free path λ, which isn't calculated. Correlations that make electrons heavier are left out."], "structure": {"cell": {"a": 3.056, "b": 11.126, "c": 8.372}, "sites": [["Ti", "4c", 0, 0.036, 0.25], ["Ti", "8f", 0, 0.381, 0.0435], ["Ag", "4c", 0, 0.7459, 0.25], ["N", "4a", 0, 0, 0]], "relaxed_in": "r²SCAN", "starting_structure": "a guess, made by putting other elements into a structure that a learned potential had relaxed, and scaling its cell"}, "values": {"plasma_frequency_eV": 2.89, "rms_fermi_velocity_1e5_m_per_s": 2.42, "resistivity_times_mean_free_path_1e-16_ohm_m2": 15.0, "lowest_plasma_frequency_eV": 2.2, "highest_plasma_frequency_eV": 3.28, "resistivity_times_mean_free_path_along_best_axis_1e-16_ohm_m2": 11.9, "resistivity_times_mean_free_path_along_worst_axis_1e-16_ohm_m2": 23.1}, "ground_state": {"method": "r²SCAN", "program": "dft", "energy_above_hull_meV_per_atom": 58, "magnetic_order": "none"}, "notes_on_the_results": {"notes": ["The plasma frequency is 3.28 eV along a, 3.08 along c and 2.20 along b, with a root mean square of 2.89. On their own k-mesh, these sums have 0.78 states per eV and atom at the Fermi level.", "The resistivity times λ is 11.9 × 10⁻¹⁶ Ω m² along a, 13.8 along c and 23.1 along b, with a harmonic mean of 15.0."]}, "run_times": {"this_property": ["r²SCAN single point with band energies, 3 runs (10 atoms, 432 k-points): from 10 s (bands at 120 k-points) to 32 s (bands at 320 k-points) on 16 vCPUs, summing to 52 s.", "BoltzTraP2, band interpolation and Boltzmann transport, 2 runs (10 atoms, 8 bands): 3 s (120 irreducible k-points) and 5 s (264 irreducible k-points) on 4 vCPUs (AMD EPYC).", "Together these used 14 vCPU-minutes."]}}